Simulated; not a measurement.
{"series": "Thermal ALD on RhAl(110) with Al(CH3)3 and then H2", "what_changes": "the metal's precursor", "about": "These values are gathered from the members' own records, and the series may have further members that aren't given here. A pair of members is compared in the methods that have both. The methods disagree on it if two put it in opposite orders, each by more than any stated margin, and it's otherwise too close to tell if one is within that margin. Signs are counted likewise. A percentage is null where the mean size is within the margin. Agreement between methods doesn't show that they're right.", "quantities": [{"quantity": "the lowest temperature at which the film grows, limited or not, in K", "methods_and_checks": ["Our own mean-field simulations of thermal ALD on one face of the film, every 25 °C from 50 to 650 °C, with rate constants from plane-wave DFT: rev-vdW-DF2's structures and vibrations, and each functional's single points. The model has only the film's own surface and buries free carbon only where a quantity says so, so it can miss the decomposition that ends a real window. It assumes that by-products never return, so that an uphill cycle can run, that a dose of Si or B limits itself, and that just one layer of a compound film can react in a cycle, and mixes freely. It also assumes that H and a co-reactant's own species don't crowd the precursor's, though in DFT's layers they do. Many windows rest on that, so a note gives rev-vdW-DF2's value with shared crowding where it differs. Each cycle has its own list of steps, whose choice can change a carbon-bearing precursor's growth hundreds of times, and decide whether there is any. A full layer can jam, since a step's products need their whole size in it, which can give a false lack of growth. Growth can be very sensitive to those sizes: making one residue 7% smaller cut one cycle's a hundredfold, and giving fragments that differ only in H their own sizes, in place of one, moved some onsets by over 200 K, in several functionals alike. Growth counts as the film's where it's near its composition, the precursor doesn't go on depositing with its residues, and no one foreign solid stays favoured, with over one atom a nm² of its foreign elements on the face, through all the doses (in unlimited growth, the precursor's) of the last cycle, or of most of the last ones where they swing. One usually is after some dose, so a real film may be impure. Growth doesn't count as self-limited where a longer dose of the precursor, or of a co-reactant with Al or Zn, was found to raise the deposit steeply, to several layers. All four functionals put every checked deposition from a halide, a carbonyl or RuO4 too far uphill, by about half of its enthalpy's mean size, so a lack of growth, or etching, may be false even where they agree. This model missed our pass mark against published processes (70% of each outcome right, and temperatures within 50 K, better than guessing their median and 75% in order). So did an earlier version, whose cases guided its changes. It ran at its own doses, on flat faces, and is fitted to no case, but wasn't built blind to any. Growth counted, self-limited or not, at any temperature that the paper tried, unless one foreign solid stayed favoured. The figures are rev-vdW-DF2's. Its new cases are too few for a pass. Of 6 processes that grew the metal, it grew it in 3, but all of those are just old cases with one more dose. In 6 that grew an oxide or a nitride, it grew no metal, but nothing else either. For 7 precursors, its temperatures of decomposition were a mean 219 K from the published ones (42% of the absolute temperature; +162 K with its sign), or 120 K (23%; +40 K) if their carbon can become graphite, against 85 K for guessing their median. Many of the published ones are only upper bounds, and one is disputed. On the old cases, which are no test of the changes, it grew the metal in 19 of the 24 that did (RPBE in 4, and rev-vdW-DF2 in 2 if every adsorbate crowds every other), and wrongly in 3 of the 11 that didn't. It was off by 78 K (16%; +58 K) in 18 lowest reported temperatures of growth, against 47 K for guessing, and by 267 K (50%; +255 K) in 8 of decomposition, or 126 K (24%; +37 K) with graphite, against 86 K. Temperatures outside 50 to 650 °C count as those ends, and without graphite 9 of the 15 precursors didn't decompose below 650 °C. Most of the processes that grew the metal burn the ligands of Ru, Rh or Ir, and none confirms the model's growth from a chloride, or of a silicide or an aluminide. The model also missed our pass mark on published processes for Co, Cu, Ni, Pt, W and four nitrides, with no silicide or aluminide among them. They were listed beforehand, but the model was then changed after runs on closely related cycles, and a few weren't calculated. In rev-vdW-DF2 it grew the metal in 13 of 15 that did (7 if every adsorbate crowds every other, and 4 in RPBE), though two of those were only a Cu precursor's own decomposition. The count stayed at 13 until more of nitrogen's steps were added, which made it 14, but that came after these results had been seen, so the gain is no test. It grew the metal in just 2 of 12 more that had been set aside as poorer tests. It grew a conducting nitride in 2 of 10 that did, and only from 450 °C. Of 28 that gave an oxide, another nitride or nothing, it wrongly grew the conductor in 11 (4 with that crowding), and nothing in 14. With O₂ or O₃ as the only co-reactant, all 12 processes of Co, Cu, Ni and W really gave oxides, but it gave the metal in 7. It was off by a mean 122 K (23% of the absolute temperature; +89 K with its sign) in 11 lowest reported temperatures of growth, most of all on the nitrides, against 79 K for guessing their median. In 11 temperatures of decomposition, many only bounds and none on Cu or Ni, it was off by 264 K (51%; +264 K), or 135 K (26%; +84 K) with graphite, against 66 K. Those figures count as 650 °C the 2 that didn't grow below that, and the 7 that didn't decompose (1 with graphite)."], "members": [{"member": "Rh(C2H4)2Cp", "note": "None up to 923 K in rev-vdW-DF2, optB88-vdW and RPBE. The cycles already deposit from 473 K in rev-vdW-DF2 (solid C) and 498 K in optB88-vdW (solid C), and only the favouring of that solid keeps this from counting. How much of it would form wasn't calculated. The precursor's carbon has no sink in the model's main runs, so any that stays shuts the face, and limits the growth by assumption. A lack of deposition by the precursor alone, or a window's upper end, is therefore no sign that it's stable. In the other limit, if its carbon can also become graphite with no barrier, which may be too easy, the precursor alone first goes on depositing at 425 °C in rev-vdW-DF2.", "r²SCAN+rVV10": 498.0}, {"member": "Rh(CH2CHCH2)(CO)2", "note": "With shared crowding, 673 K. The cycles already deposit from 473 K in rev-vdW-DF2 (solid C), 498 K in r²SCAN+rVV10 (solid C) and 623 K in RPBE (solid C), and only the favouring of that solid keeps this from counting. How much of it would form wasn't calculated. The precursor's carbon has no sink in the model's main runs, so any that stays shuts the face, and limits the growth by assumption. A lack of deposition by the precursor alone, or a window's upper end, is therefore no sign that it's stable. In the other limit, if its carbon can also become graphite with no barrier, which may be too easy, the precursor alone first goes on depositing at 375 °C in rev-vdW-DF2. At 400 °C in rev-vdW-DF2 the cycles don't settle, but swing, and their mean is given. Such swings need the model's uniform layer, and may not be real. In rev-vdW-DF2 at 400 °C a dose converts or removes nearly all of the main solid in the one layer within reach, so with a deeper reach it might go on.", "rev-vdW-DF2": 623.0, "r²SCAN+rVV10": 573.0, "optB88-vdW": 398.0, "RPBE": 748.0}, {"member": "Rh(CH2CHCH2)3", "note": "None up to 923 K in rev-vdW-DF2, optB88-vdW and RPBE. With shared crowding, 573 K. The cycles already deposit from 473 K in rev-vdW-DF2 (solid C) and 473 K in optB88-vdW (solid C), and only the favouring of that solid keeps this from counting. How much of it would form wasn't calculated. The precursor's carbon has no sink in the model's main runs, so any that stays shuts the face, and limits the growth by assumption. A lack of deposition by the precursor alone, or a window's upper end, is therefore no sign that it's stable. In the other limit, if its carbon can also become graphite with no barrier, which may be too easy, the precursor alone first goes on depositing at 325 °C in rev-vdW-DF2.", "r²SCAN+rVV10": 498.0}, {"member": "Rh(Me-amd)(CO)2", "note": "None up to 923 K in rev-vdW-DF2, r²SCAN+rVV10, optB88-vdW and RPBE. The cycles already deposit from 723 K in rev-vdW-DF2 (solid C), 798 K in r²SCAN+rVV10 (solid C) and 698 K in optB88-vdW (solid C), and only the favouring of that solid keeps this from counting. How much of it would form wasn't calculated. Any metal from the precursor by itself grows at this compound face's rates, though it would soon cover the face, so such growth may be false. As the precursor lands, a ligand already lets go of much of its hold on the metal, so its binding includes that, and its first barriers aren't those of the whole molecule. Whether a search finds such a form is partly chance, and can make similar precursors' binding differ by over 2 eV. The precursor's carbon has no sink in the model's main runs, so any that stays shuts the face, and limits the growth by assumption. A lack of deposition by the precursor alone, or a window's upper end, is therefore no sign that it's stable."}, {"member": "Rh(acac)(CO)2", "note": "None up to 923 K in rev-vdW-DF2, r²SCAN+rVV10, optB88-vdW and RPBE. The cycles already deposit from 523 K in rev-vdW-DF2 (solid Al2O3), 548 K in r²SCAN+rVV10 (solid Al2O3) and 473 K in optB88-vdW (solid Al2O3), and only the favouring of that solid keeps this from counting. How much of it would form wasn't calculated. The precursor's carbon has no sink in the model's main runs, so any that stays shuts the face, and limits the growth by assumption. A lack of deposition by the precursor alone, or a window's upper end, is therefore no sign that it's stable. In the other limit, if its carbon can also become graphite with no barrier, which may be too easy, the precursor alone still stops up to 650 °C in rev-vdW-DF2. Other residues, or fragments that don't reach bare C, can still shut the face, so that is no sign of stability either. At 175 to 200 and 275 to 300 °C in rev-vdW-DF2; 150 to 175 and 225 to 400 °C in optB88-vdW the cycles don't settle, but swing, and their mean is given. Such swings need the model's uniform layer, and may not be real. Near or below the simulated amounts of O*, DFT's layers rebuild the face or react, so their saturation is unsure, and a real face may go on reacting."}, {"member": "Rh(acac)3", "note": "None up to 923 K in rev-vdW-DF2, r²SCAN+rVV10, optB88-vdW and RPBE. The precursor's carbon has no sink in the model's main runs, so any that stays shuts the face, and limits the growth by assumption. A lack of deposition by the precursor alone, or a window's upper end, is therefore no sign that it's stable. In the other limit, if its carbon can also become graphite with no barrier, which may be too easy, the precursor alone still stops up to 650 °C in rev-vdW-DF2. Other residues, or fragments that don't reach bare C, can still shut the face, so that is no sign of stability either."}, {"member": "RhCl3", "note": "None up to 923 K in RPBE. With shared crowding, 373 K. At 200 °C, in most or all of the last cycles, rev-vdW-DF2 favours solid C after Al(CH3)3, by 1.50 eV an atom; and C after H2, by 0.15 eV an atom. The model keeps such atoms on top, for another dose to remove, so a real film may be less pure, or that solid. Any metal from the precursor by itself grows at this compound face's rates, though it would soon cover the face, so such growth may be false. In rev-vdW-DF2, if it is as volatile as RhI3, RhCl3's dose is over 10,000 times its vapour pressure at 50 to 575 °C, so it would probably just condense there. The model doesn't let it, so any growth there may be false. Near or below the simulated amounts of Cl*, DFT's layers rebuild the face or react, so their saturation is unsure, and a real face may go on reacting.", "rev-vdW-DF2": 473.0, "r²SCAN+rVV10": 498.0, "optB88-vdW": 723.0}, {"member": "RhCp(CO)2", "note": "With shared crowding, none. The cycles already deposit from 498 K in rev-vdW-DF2 (solid C), 498 K in r²SCAN+rVV10 (solid C) and 623 K in RPBE (solid C), and only the favouring of that solid keeps this from counting. How much of it would form wasn't calculated. The precursor's carbon has no sink in the model's main runs, so any that stays shuts the face, and limits the growth by assumption. A lack of deposition by the precursor alone, or a window's upper end, is therefore no sign that it's stable. In the other limit, if its carbon can also become graphite with no barrier, which may be too easy, the precursor alone first goes on depositing at 475 °C in rev-vdW-DF2. At 350 to 400 °C in optB88-vdW the cycles don't settle, but swing, and their mean is given. Such swings need the model's uniform layer, and may not be real. In rev-vdW-DF2 at 325 to 400 °C a dose converts or removes nearly all of the main solid in the one layer within reach, so with a deeper reach it might go on.", "rev-vdW-DF2": 748.0, "r²SCAN+rVV10": 548.0, "optB88-vdW": 448.0, "RPBE": 698.0}, {"member": "RhF6", "note": "None up to 923 K in r²SCAN+rVV10. With shared crowding, none. The cycles already deposit from 623 K in optB88-vdW (solid AlF3), and only the favouring of that solid keeps this from counting. How much of it would form wasn't calculated. At 225 °C rev-vdW-DF2 favours solid AlF3 after RhF6, by 2.08 eV an atom; and C after Al(CH3)3, by 1.51 eV an atom; and C after H2, by 0.20 eV an atom. The model keeps such atoms on top, for another dose to remove, so a real film may be less pure, or that solid. That rate is an upper bound, and the pressure can be several powers of ten off, so any etching, onset or end of growth there is unsure. Such swings need the model's uniform layer, and may not be real. In rev-vdW-DF2 at 300 to 400 °C a dose converts or removes nearly all of the main solid in the one layer within reach, so with a deeper reach it might go on. Near or below the simulated amounts of F*, DFT's layers rebuild the face or react, so their saturation is unsure, and a real face may go on reacting.", "rev-vdW-DF2": 498.0, "optB88-vdW": 648.0, "RPBE": 673.0}, {"member": "RhH(PF3)4", "note": "None up to 923 K in rev-vdW-DF2, r²SCAN+rVV10, optB88-vdW and RPBE. The cycles already deposit from 498 K in r²SCAN+rVV10 (solid C), and only the favouring of that solid keeps this from counting. How much of it would form wasn't calculated. Any metal from the precursor by itself grows at this compound face's rates, though it would soon cover the face, so such growth may be false. AlF or AlF3 leaves as fast as its vapour pressure in the model allows at 375 °C in rev-vdW-DF2; 425 to 450 °C in r²SCAN+rVV10; 275 and 425 °C in optB88-vdW. That rate is an upper bound, and the pressure can be several powers of ten off, so any etching, onset or end of growth there is unsure."}, {"member": "[RhCl(CO)2]2", "note": "With shared crowding, 548 K. At 250 °C, in most or all of the last cycles, rev-vdW-DF2 favours solid C after [RhCl(CO)2]2, by 1.90 eV an atom; and C after Al(CH3)3, by 1.50 eV an atom. The model keeps such atoms on top, for another dose to remove, so a real film may be less pure, or that solid. Any metal from the precursor by itself grows at this compound face's rates, though it would soon cover the face, so such growth may be false. The precursor's carbon has no sink in the model's main runs, so any that stays shuts the face, and limits the growth by assumption. A lack of deposition by the precursor alone, or a window's upper end, is therefore no sign that it's stable. In the other limit, if its carbon can also become graphite with no barrier, which may be too easy, the precursor alone first goes on depositing at 250 °C in rev-vdW-DF2. RhCl3 (which is assumed to be as volatile as RhI3) leaves as fast as its vapour pressure in the model allows at 475 to 575 °C in rev-vdW-DF2; 550 to 650 °C in r²SCAN+rVV10; 525 to 600 °C in optB88-vdW. That rate is an upper bound, and the pressure can be several powers of ten off, so any etching, onset or end of growth there is unsure. At 200 to 300 °C in rev-vdW-DF2; 225 to 250 °C in r²SCAN+rVV10 the cycles don't settle, but swing, and their mean is given. Such swings need the model's uniform layer, and may not be real. In rev-vdW-DF2 at 300 to 400 °C a dose converts or removes nearly all of the main solid in the one layer within reach, so with a deeper reach it might go on.", "rev-vdW-DF2": 473.0, "r²SCAN+rVV10": 498.0, "optB88-vdW": 573.0, "RPBE": 598.0}, {"member": "[RhCl(PF3)2]2", "note": "None up to 923 K in optB88-vdW. With shared crowding, 673 K. The cycles already deposit from 548 K in optB88-vdW (solid Rh2P), and only the favouring of that solid keeps this from counting. How much of it would form wasn't calculated. At 275 °C, in most or all of the last cycles, rev-vdW-DF2 favours solid Rh2P after [RhCl(PF3)2]2, by 0.67 eV an atom; and C after Al(CH3)3, by 1.50 eV an atom. The model keeps such atoms on top, for another dose to remove, so a real film may be less pure, or that solid. Any metal from the precursor by itself grows at this compound face's rates, though it would soon cover the face, so such growth may be false. AlF3 leaves as fast as its vapour pressure in the model allows at 500 to 575 °C in r²SCAN+rVV10; 425 to 450 °C in optB88-vdW. That rate is an upper bound, and the pressure can be several powers of ten off, so any etching, onset or end of growth there is unsure. At 50, 200 and 275 to 300 °C in rev-vdW-DF2; 225 to 325 °C in r²SCAN+rVV10; 325 °C in RPBE the cycles don't settle, but swing, and their mean is given. Such swings need the model's uniform layer, and may not be real. In rev-vdW-DF2 at 325 to 400 °C a dose converts or removes nearly all of the main solid in the one layer within reach, so with a deeper reach it might go on.", "rev-vdW-DF2": 473.0, "r²SCAN+rVV10": 498.0, "RPBE": 573.0}], "agreement": {"all methods but RPBE": {"on_each_member's_sign": {"agree": 6, "disagree": 0}, "on_each_pair's_order": {"agree": 2, "disagree": 6, "too_close_to_tell": 6}}, "all methods": {"on_each_member's_sign": {"agree": 6, "disagree": 0}, "on_each_pair's_order": {"agree": 2, "disagree": 7, "too_close_to_tell": 6}}, "rev-vdW-DF2 against r²SCAN+rVV10": {"on_each_member's_sign": {"agree": 5, "disagree": 0}, "on_each_pair's_order": {"agree": 6, "disagree": 0, "too_close_to_tell": 4}, "mean_difference": 35.0, "mean_absolute_difference_as_percent_of_the_mean_size": 12.4, "mean_absolute_difference_in_changes_between_members_as_percent_of_their_mean_size": 262.5}, "optB88-vdW against r²SCAN+rVV10": {"on_each_member's_sign": {"agree": 4, "disagree": 0}, "on_each_pair's_order": {"agree": 0, "disagree": 4, "too_close_to_tell": 2}, "mean_difference": 6.25, "mean_absolute_difference_as_percent_of_the_mean_size": 27.2, "mean_absolute_difference_in_changes_between_members_as_percent_of_their_mean_size": 500.0}, "RPBE against r²SCAN+rVV10": {"on_each_member's_sign": {"agree": 4, "disagree": 0}, "on_each_pair's_order": {"agree": 4, "disagree": 0, "too_close_to_tell": 2}, "mean_absolute_difference_as_percent_of_the_mean_size": 23.6, "mean_absolute_difference_in_changes_between_members_as_percent_of_their_mean_size": 127.3}}}, {"quantity": "the lowest temperature at which the precursor by itself goes on depositing its metal, or a carbide, nitride, oxide or phosphide of it, in K", "methods_and_checks": ["Our own mean-field simulations of thermal ALD on one face of the film, every 25 °C from 50 to 650 °C, with rate constants from plane-wave DFT: rev-vdW-DF2's structures and vibrations, and each functional's single points. The model has only the film's own surface and buries free carbon only where a quantity says so, so it can miss the decomposition that ends a real window. It assumes that by-products never return, so that an uphill cycle can run, that a dose of Si or B limits itself, and that just one layer of a compound film can react in a cycle, and mixes freely. It also assumes that H and a co-reactant's own species don't crowd the precursor's, though in DFT's layers they do. Many windows rest on that, so a note gives rev-vdW-DF2's value with shared crowding where it differs. Each cycle has its own list of steps, whose choice can change a carbon-bearing precursor's growth hundreds of times, and decide whether there is any. A full layer can jam, since a step's products need their whole size in it, which can give a false lack of growth. Growth can be very sensitive to those sizes: making one residue 7% smaller cut one cycle's a hundredfold, and giving fragments that differ only in H their own sizes, in place of one, moved some onsets by over 200 K, in several functionals alike. Growth counts as the film's where it's near its composition, the precursor doesn't go on depositing with its residues, and no one foreign solid stays favoured, with over one atom a nm² of its foreign elements on the face, through all the doses (in unlimited growth, the precursor's) of the last cycle, or of most of the last ones where they swing. One usually is after some dose, so a real film may be impure. Growth doesn't count as self-limited where a longer dose of the precursor, or of a co-reactant with Al or Zn, was found to raise the deposit steeply, to several layers. All four functionals put every checked deposition from a halide, a carbonyl or RuO4 too far uphill, by about half of its enthalpy's mean size, so a lack of growth, or etching, may be false even where they agree. This model missed our pass mark against published processes (70% of each outcome right, and temperatures within 50 K, better than guessing their median and 75% in order). So did an earlier version, whose cases guided its changes. It ran at its own doses, on flat faces, and is fitted to no case, but wasn't built blind to any. Growth counted, self-limited or not, at any temperature that the paper tried, unless one foreign solid stayed favoured. The figures are rev-vdW-DF2's. Its new cases are too few for a pass. Of 6 processes that grew the metal, it grew it in 3, but all of those are just old cases with one more dose. In 6 that grew an oxide or a nitride, it grew no metal, but nothing else either. For 7 precursors, its temperatures of decomposition were a mean 219 K from the published ones (42% of the absolute temperature; +162 K with its sign), or 120 K (23%; +40 K) if their carbon can become graphite, against 85 K for guessing their median. Many of the published ones are only upper bounds, and one is disputed. On the old cases, which are no test of the changes, it grew the metal in 19 of the 24 that did (RPBE in 4, and rev-vdW-DF2 in 2 if every adsorbate crowds every other), and wrongly in 3 of the 11 that didn't. It was off by 78 K (16%; +58 K) in 18 lowest reported temperatures of growth, against 47 K for guessing, and by 267 K (50%; +255 K) in 8 of decomposition, or 126 K (24%; +37 K) with graphite, against 86 K. Temperatures outside 50 to 650 °C count as those ends, and without graphite 9 of the 15 precursors didn't decompose below 650 °C. Most of the processes that grew the metal burn the ligands of Ru, Rh or Ir, and none confirms the model's growth from a chloride, or of a silicide or an aluminide. The model also missed our pass mark on published processes for Co, Cu, Ni, Pt, W and four nitrides, with no silicide or aluminide among them. They were listed beforehand, but the model was then changed after runs on closely related cycles, and a few weren't calculated. In rev-vdW-DF2 it grew the metal in 13 of 15 that did (7 if every adsorbate crowds every other, and 4 in RPBE), though two of those were only a Cu precursor's own decomposition. The count stayed at 13 until more of nitrogen's steps were added, which made it 14, but that came after these results had been seen, so the gain is no test. It grew the metal in just 2 of 12 more that had been set aside as poorer tests. It grew a conducting nitride in 2 of 10 that did, and only from 450 °C. Of 28 that gave an oxide, another nitride or nothing, it wrongly grew the conductor in 11 (4 with that crowding), and nothing in 14. With O₂ or O₃ as the only co-reactant, all 12 processes of Co, Cu, Ni and W really gave oxides, but it gave the metal in 7. It was off by a mean 122 K (23% of the absolute temperature; +89 K with its sign) in 11 lowest reported temperatures of growth, most of all on the nitrides, against 79 K for guessing their median. In 11 temperatures of decomposition, many only bounds and none on Cu or Ni, it was off by 264 K (51%; +264 K), or 135 K (26%; +84 K) with graphite, against 66 K. Those figures count as 650 °C the 2 that didn't grow below that, and the 7 that didn't decompose (1 with graphite)."], "members": [{"member": "Rh(C2H4)2Cp", "note": "No temperature can be given in rev-vdW-DF2, r²SCAN+rVV10, optB88-vdW and RPBE. The precursor's carbon has no sink in the model's main runs, so any that stays shuts the face, and limits the growth by assumption. A lack of deposition by the precursor alone, or a window's upper end, is therefore no sign that it's stable. In the other limit, if its carbon can also become graphite with no barrier, which may be too easy, the precursor alone first goes on depositing at 425 °C in rev-vdW-DF2."}, {"member": "Rh(CH2CHCH2)(CO)2", "note": "No temperature can be given in rev-vdW-DF2, r²SCAN+rVV10, optB88-vdW and RPBE. With shared crowding, 623 K. The precursor's carbon has no sink in the model's main runs, so any that stays shuts the face, and limits the growth by assumption. A lack of deposition by the precursor alone, or a window's upper end, is therefore no sign that it's stable. In the other limit, if its carbon can also become graphite with no barrier, which may be too easy, the precursor alone first goes on depositing at 375 °C in rev-vdW-DF2."}, {"member": "Rh(CH2CHCH2)3", "note": "No temperature can be given in rev-vdW-DF2, r²SCAN+rVV10, optB88-vdW and RPBE. The precursor's carbon has no sink in the model's main runs, so any that stays shuts the face, and limits the growth by assumption. A lack of deposition by the precursor alone, or a window's upper end, is therefore no sign that it's stable. In the other limit, if its carbon can also become graphite with no barrier, which may be too easy, the precursor alone first goes on depositing at 325 °C in rev-vdW-DF2."}, {"member": "Rh(Me-amd)(CO)2", "note": "Any metal from the precursor by itself grows at this compound face's rates, though it would soon cover the face, so such growth may be false. As the precursor lands, a ligand already lets go of much of its hold on the metal, so its binding includes that, and its first barriers aren't those of the whole molecule. Whether a search finds such a form is partly chance, and can make similar precursors' binding differ by over 2 eV. The precursor's carbon has no sink in the model's main runs, so any that stays shuts the face, and limits the growth by assumption. A lack of deposition by the precursor alone, or a window's upper end, is therefore no sign that it's stable.", "rev-vdW-DF2": 373.0, "r²SCAN+rVV10": 373.0, "optB88-vdW": 348.0, "RPBE": 348.0}, {"member": "Rh(acac)(CO)2", "note": "No temperature can be given in rev-vdW-DF2, r²SCAN+rVV10, optB88-vdW and RPBE. The precursor's carbon has no sink in the model's main runs, so any that stays shuts the face, and limits the growth by assumption. A lack of deposition by the precursor alone, or a window's upper end, is therefore no sign that it's stable. In the other limit, if its carbon can also become graphite with no barrier, which may be too easy, the precursor alone still stops up to 650 °C in rev-vdW-DF2. Other residues, or fragments that don't reach bare C, can still shut the face, so that is no sign of stability either. Near or below the simulated amounts of O*, DFT's layers rebuild the face or react, so their saturation is unsure, and a real face may go on reacting."}, {"member": "Rh(acac)3", "note": "No temperature can be given in rev-vdW-DF2, r²SCAN+rVV10, optB88-vdW and RPBE. The precursor's carbon has no sink in the model's main runs, so any that stays shuts the face, and limits the growth by assumption. A lack of deposition by the precursor alone, or a window's upper end, is therefore no sign that it's stable. In the other limit, if its carbon can also become graphite with no barrier, which may be too easy, the precursor alone still stops up to 650 °C in rev-vdW-DF2. Other residues, or fragments that don't reach bare C, can still shut the face, so that is no sign of stability either."}, {"member": "RhCl3", "note": "Any metal from the precursor by itself grows at this compound face's rates, though it would soon cover the face, so such growth may be false. In rev-vdW-DF2, if it is as volatile as RhI3, RhCl3's dose is over 10,000 times its vapour pressure at 50 to 575 °C, so it would probably just condense there. The model doesn't let it, so any growth there may be false. Near or below the simulated amounts of Cl*, DFT's layers rebuild the face or react, so their saturation is unsure, and a real face may go on reacting.", "rev-vdW-DF2": 448.0, "r²SCAN+rVV10": 523.0, "optB88-vdW": 473.0, "RPBE": 398.0}, {"member": "RhCp(CO)2", "note": "No temperature can be given in rev-vdW-DF2, r²SCAN+rVV10, optB88-vdW and RPBE. The precursor's carbon has no sink in the model's main runs, so any that stays shuts the face, and limits the growth by assumption. A lack of deposition by the precursor alone, or a window's upper end, is therefore no sign that it's stable. In the other limit, if its carbon can also become graphite with no barrier, which may be too easy, the precursor alone first goes on depositing at 475 °C in rev-vdW-DF2."}, {"member": "RhF6", "note": "None up to 923 K in rev-vdW-DF2, r²SCAN+rVV10, optB88-vdW and RPBE. That rate is an upper bound, and the pressure can be several powers of ten off, so any etching, onset or end of growth there is unsure. Near or below the simulated amounts of F*, DFT's layers rebuild the face or react, so their saturation is unsure, and a real face may go on reacting."}, {"member": "RhH(PF3)4", "note": "None up to 923 K in rev-vdW-DF2, optB88-vdW and RPBE. Any metal from the precursor by itself grows at this compound face's rates, though it would soon cover the face, so such growth may be false. AlF3 leaves as fast as its vapour pressure in the model allows at 375 °C in rev-vdW-DF2; 425 °C in optB88-vdW. That rate is an upper bound, and the pressure can be several powers of ten off, so any etching, onset or end of growth there is unsure.", "r²SCAN+rVV10": 473.0}, {"member": "[RhCl(CO)2]2", "note": "Any metal from the precursor by itself grows at this compound face's rates, though it would soon cover the face, so such growth may be false. The precursor's carbon has no sink in the model's main runs, so any that stays shuts the face, and limits the growth by assumption. A lack of deposition by the precursor alone, or a window's upper end, is therefore no sign that it's stable. In the other limit, if its carbon can also become graphite with no barrier, which may be too easy, the precursor alone first goes on depositing at 250 °C in rev-vdW-DF2. RhCl3 (which is assumed to be as volatile as RhI3) leaves as fast as its vapour pressure in the model allows at 475 to 575 °C in rev-vdW-DF2; 550 to 650 °C in r²SCAN+rVV10; 525 to 600 °C in optB88-vdW. That rate is an upper bound, and the pressure can be several powers of ten off, so any etching, onset or end of growth there is unsure.", "rev-vdW-DF2": 523.0, "r²SCAN+rVV10": 573.0, "optB88-vdW": 548.0, "RPBE": 498.0}, {"member": "[RhCl(PF3)2]2", "note": "Any metal from the precursor by itself grows at this compound face's rates, though it would soon cover the face, so such growth may be false.", "rev-vdW-DF2": 673.0, "r²SCAN+rVV10": 748.0, "optB88-vdW": 673.0, "RPBE": 673.0}], "agreement": {"all methods but RPBE": {"on_each_member's_sign": {"agree": 4, "disagree": 0}, "on_each_pair's_order": {"agree": 6, "disagree": 0}}, "all methods": {"on_each_member's_sign": {"agree": 4, "disagree": 0}, "on_each_pair's_order": {"agree": 6, "disagree": 0}}, "rev-vdW-DF2 against r²SCAN+rVV10": {"on_each_member's_sign": {"agree": 4, "disagree": 0}, "on_each_pair's_order": {"agree": 6, "disagree": 0}, "mean_difference": -50.0, "mean_absolute_difference_as_percent_of_the_mean_size": 9.0, "mean_absolute_difference_in_changes_between_members_as_percent_of_their_mean_size": 21.3}, "optB88-vdW against r²SCAN+rVV10": {"on_each_member's_sign": {"agree": 4, "disagree": 0}, "on_each_pair's_order": {"agree": 6, "disagree": 0}, "mean_difference": -43.8, "mean_absolute_difference_as_percent_of_the_mean_size": 7.9, "mean_absolute_difference_in_changes_between_members_as_percent_of_their_mean_size": 14.9}, "RPBE against r²SCAN+rVV10": {"on_each_member's_sign": {"agree": 4, "disagree": 0}, "on_each_pair's_order": {"agree": 6, "disagree": 0}, "mean_absolute_difference_as_percent_of_the_mean_size": 13.5, "mean_absolute_difference_in_changes_between_members_as_percent_of_their_mean_size": 25.5}}}, {"quantity": "the lowest temperature at which one dose of the precursor by itself leaves a C atom a nm² in broken ligands, in K", "methods_and_checks": ["Our own mean-field simulations of thermal ALD on one face of the film, every 25 °C from 50 to 650 °C, with rate constants from plane-wave DFT: rev-vdW-DF2's structures and vibrations, and each functional's single points. The model has only the film's own surface and buries free carbon only where a quantity says so, so it can miss the decomposition that ends a real window. It assumes that by-products never return, so that an uphill cycle can run, that a dose of Si or B limits itself, and that just one layer of a compound film can react in a cycle, and mixes freely. It also assumes that H and a co-reactant's own species don't crowd the precursor's, though in DFT's layers they do. Many windows rest on that, so a note gives rev-vdW-DF2's value with shared crowding where it differs. Each cycle has its own list of steps, whose choice can change a carbon-bearing precursor's growth hundreds of times, and decide whether there is any. A full layer can jam, since a step's products need their whole size in it, which can give a false lack of growth. Growth can be very sensitive to those sizes: making one residue 7% smaller cut one cycle's a hundredfold, and giving fragments that differ only in H their own sizes, in place of one, moved some onsets by over 200 K, in several functionals alike. Growth counts as the film's where it's near its composition, the precursor doesn't go on depositing with its residues, and no one foreign solid stays favoured, with over one atom a nm² of its foreign elements on the face, through all the doses (in unlimited growth, the precursor's) of the last cycle, or of most of the last ones where they swing. One usually is after some dose, so a real film may be impure. Growth doesn't count as self-limited where a longer dose of the precursor, or of a co-reactant with Al or Zn, was found to raise the deposit steeply, to several layers. All four functionals put every checked deposition from a halide, a carbonyl or RuO4 too far uphill, by about half of its enthalpy's mean size, so a lack of growth, or etching, may be false even where they agree. This model missed our pass mark against published processes (70% of each outcome right, and temperatures within 50 K, better than guessing their median and 75% in order). So did an earlier version, whose cases guided its changes. It ran at its own doses, on flat faces, and is fitted to no case, but wasn't built blind to any. Growth counted, self-limited or not, at any temperature that the paper tried, unless one foreign solid stayed favoured. The figures are rev-vdW-DF2's. Its new cases are too few for a pass. Of 6 processes that grew the metal, it grew it in 3, but all of those are just old cases with one more dose. In 6 that grew an oxide or a nitride, it grew no metal, but nothing else either. For 7 precursors, its temperatures of decomposition were a mean 219 K from the published ones (42% of the absolute temperature; +162 K with its sign), or 120 K (23%; +40 K) if their carbon can become graphite, against 85 K for guessing their median. Many of the published ones are only upper bounds, and one is disputed. On the old cases, which are no test of the changes, it grew the metal in 19 of the 24 that did (RPBE in 4, and rev-vdW-DF2 in 2 if every adsorbate crowds every other), and wrongly in 3 of the 11 that didn't. It was off by 78 K (16%; +58 K) in 18 lowest reported temperatures of growth, against 47 K for guessing, and by 267 K (50%; +255 K) in 8 of decomposition, or 126 K (24%; +37 K) with graphite, against 86 K. Temperatures outside 50 to 650 °C count as those ends, and without graphite 9 of the 15 precursors didn't decompose below 650 °C. Most of the processes that grew the metal burn the ligands of Ru, Rh or Ir, and none confirms the model's growth from a chloride, or of a silicide or an aluminide. The model also missed our pass mark on published processes for Co, Cu, Ni, Pt, W and four nitrides, with no silicide or aluminide among them. They were listed beforehand, but the model was then changed after runs on closely related cycles, and a few weren't calculated. In rev-vdW-DF2 it grew the metal in 13 of 15 that did (7 if every adsorbate crowds every other, and 4 in RPBE), though two of those were only a Cu precursor's own decomposition. The count stayed at 13 until more of nitrogen's steps were added, which made it 14, but that came after these results had been seen, so the gain is no test. It grew the metal in just 2 of 12 more that had been set aside as poorer tests. It grew a conducting nitride in 2 of 10 that did, and only from 450 °C. Of 28 that gave an oxide, another nitride or nothing, it wrongly grew the conductor in 11 (4 with that crowding), and nothing in 14. With O₂ or O₃ as the only co-reactant, all 12 processes of Co, Cu, Ni and W really gave oxides, but it gave the metal in 7. It was off by a mean 122 K (23% of the absolute temperature; +89 K with its sign) in 11 lowest reported temperatures of growth, most of all on the nitrides, against 79 K for guessing their median. In 11 temperatures of decomposition, many only bounds and none on Cu or Ni, it was off by 264 K (51%; +264 K), or 135 K (26%; +84 K) with graphite, against 66 K. Those figures count as 650 °C the 2 that didn't grow below that, and the 7 that didn't decompose (1 with graphite)."], "members": [{"member": "Rh(C2H4)2Cp", "note": "None up to 923 K in RPBE. Perhaps lower in rev-vdW-DF2, r²SCAN+rVV10 and optB88-vdW. The precursor's carbon has no sink in the model's main runs, so any that stays shuts the face, and limits the growth by assumption. A lack of deposition by the precursor alone, or a window's upper end, is therefore no sign that it's stable. In the other limit, if its carbon can also become graphite with no barrier, which may be too easy, the precursor alone first goes on depositing at 425 °C in rev-vdW-DF2.", "rev-vdW-DF2": 323.0, "r²SCAN+rVV10": 323.0, "optB88-vdW": 323.0}, {"member": "Rh(CH2CHCH2)(CO)2", "note": "With shared crowding, 423 K. The precursor's carbon has no sink in the model's main runs, so any that stays shuts the face, and limits the growth by assumption. A lack of deposition by the precursor alone, or a window's upper end, is therefore no sign that it's stable. In the other limit, if its carbon can also become graphite with no barrier, which may be too easy, the precursor alone first goes on depositing at 375 °C in rev-vdW-DF2.", "rev-vdW-DF2": 398.0, "r²SCAN+rVV10": 348.0, "optB88-vdW": 423.0, "RPBE": 398.0}, {"member": "Rh(CH2CHCH2)3", "note": "None up to 923 K in RPBE. Perhaps lower in rev-vdW-DF2, r²SCAN+rVV10 and optB88-vdW. The precursor's carbon has no sink in the model's main runs, so any that stays shuts the face, and limits the growth by assumption. A lack of deposition by the precursor alone, or a window's upper end, is therefore no sign that it's stable. In the other limit, if its carbon can also become graphite with no barrier, which may be too easy, the precursor alone first goes on depositing at 325 °C in rev-vdW-DF2.", "rev-vdW-DF2": 323.0, "r²SCAN+rVV10": 323.0, "optB88-vdW": 323.0}, {"member": "Rh(Me-amd)(CO)2", "note": "With shared crowding, 323 K. Any metal from the precursor by itself grows at this compound face's rates, though it would soon cover the face, so such growth may be false. As the precursor lands, a ligand already lets go of much of its hold on the metal, so its binding includes that, and its first barriers aren't those of the whole molecule. Whether a search finds such a form is partly chance, and can make similar precursors' binding differ by over 2 eV. The precursor's carbon has no sink in the model's main runs, so any that stays shuts the face, and limits the growth by assumption. A lack of deposition by the precursor alone, or a window's upper end, is therefore no sign that it's stable.", "rev-vdW-DF2": 448.0, "r²SCAN+rVV10": 548.0, "optB88-vdW": 398.0, "RPBE": 773.0}, {"member": "Rh(acac)(CO)2", "note": "Perhaps lower in rev-vdW-DF2, r²SCAN+rVV10, optB88-vdW and RPBE. The precursor's carbon has no sink in the model's main runs, so any that stays shuts the face, and limits the growth by assumption. A lack of deposition by the precursor alone, or a window's upper end, is therefore no sign that it's stable. In the other limit, if its carbon can also become graphite with no barrier, which may be too easy, the precursor alone still stops up to 650 °C in rev-vdW-DF2. Other residues, or fragments that don't reach bare C, can still shut the face, so that is no sign of stability either. Near or below the simulated amounts of O*, DFT's layers rebuild the face or react, so their saturation is unsure, and a real face may go on reacting.", "rev-vdW-DF2": 323.0, "r²SCAN+rVV10": 323.0, "optB88-vdW": 323.0, "RPBE": 323.0}, {"member": "Rh(acac)3", "note": "None up to 923 K in RPBE. Perhaps lower in optB88-vdW. The precursor's carbon has no sink in the model's main runs, so any that stays shuts the face, and limits the growth by assumption. A lack of deposition by the precursor alone, or a window's upper end, is therefore no sign that it's stable. In the other limit, if its carbon can also become graphite with no barrier, which may be too easy, the precursor alone still stops up to 650 °C in rev-vdW-DF2. Other residues, or fragments that don't reach bare C, can still shut the face, so that is no sign of stability either.", "rev-vdW-DF2": 348.0, "r²SCAN+rVV10": 373.0, "optB88-vdW": 323.0}, {"member": "RhCp(CO)2", "note": "With shared crowding, 498 K. The precursor's carbon has no sink in the model's main runs, so any that stays shuts the face, and limits the growth by assumption. A lack of deposition by the precursor alone, or a window's upper end, is therefore no sign that it's stable. In the other limit, if its carbon can also become graphite with no barrier, which may be too easy, the precursor alone first goes on depositing at 475 °C in rev-vdW-DF2.", "rev-vdW-DF2": 423.0, "r²SCAN+rVV10": 398.0, "optB88-vdW": 473.0, "RPBE": 523.0}, {"member": "[RhCl(CO)2]2", "note": "None up to 923 K in rev-vdW-DF2, r²SCAN+rVV10, optB88-vdW and RPBE. Any metal from the precursor by itself grows at this compound face's rates, though it would soon cover the face, so such growth may be false. The precursor's carbon has no sink in the model's main runs, so any that stays shuts the face, and limits the growth by assumption. A lack of deposition by the precursor alone, or a window's upper end, is therefore no sign that it's stable. In the other limit, if its carbon can also become graphite with no barrier, which may be too easy, the precursor alone first goes on depositing at 250 °C in rev-vdW-DF2. RhCl3 (which is assumed to be as volatile as RhI3) leaves as fast as its vapour pressure in the model allows at 475 to 575 °C in rev-vdW-DF2; 550 to 650 °C in r²SCAN+rVV10; 525 to 600 °C in optB88-vdW. That rate is an upper bound, and the pressure can be several powers of ten off, so any etching, onset or end of growth there is unsure."}], "agreement": {"all methods but RPBE": {"on_each_member's_sign": {"agree": 7, "disagree": 0}, "on_each_pair's_order": {"agree": 7, "disagree": 1, "too_close_to_tell": 13}}, "all methods": {"on_each_member's_sign": {"agree": 7, "disagree": 0}, "on_each_pair's_order": {"agree": 7, "disagree": 1, "too_close_to_tell": 13}}, "r²SCAN+rVV10 against rev-vdW-DF2": {"on_each_member's_sign": {"agree": 7, "disagree": 0}, "on_each_pair's_order": {"agree": 8, "disagree": 0, "too_close_to_tell": 13}, "mean_difference": 7.14, "mean_absolute_difference_as_percent_of_the_mean_size": 7.7, "mean_absolute_difference_in_changes_between_members_as_percent_of_their_mean_size": 84.6}, "optB88-vdW against rev-vdW-DF2": {"on_each_member's_sign": {"agree": 7, "disagree": 0}, "on_each_pair's_order": {"agree": 12, "disagree": 0, "too_close_to_tell": 9}, "mean_difference": 0.0, "mean_absolute_difference_as_percent_of_the_mean_size": 5.8, "mean_absolute_difference_in_changes_between_members_as_percent_of_their_mean_size": 61.5}, "RPBE against rev-vdW-DF2": {"on_each_member's_sign": {"agree": 4, "disagree": 0}, "on_each_pair's_order": {"agree": 4, "disagree": 0, "too_close_to_tell": 2}, "mean_difference": 106.0, "mean_absolute_difference_as_percent_of_the_mean_size": 26.7, "mean_absolute_difference_in_changes_between_members_as_percent_of_their_mean_size": 268.7}}}, {"quantity": "the lowest temperature at which the precursor by itself goes on depositing if its carbon can also become graphite with no barrier, in K", "methods_and_checks": ["Our own mean-field simulations of thermal ALD on one face of the film, every 25 °C from 50 to 650 °C, with rate constants from plane-wave DFT: rev-vdW-DF2's structures and vibrations, and each functional's single points. The model has only the film's own surface and buries free carbon only where a quantity says so, so it can miss the decomposition that ends a real window. It assumes that by-products never return, so that an uphill cycle can run, that a dose of Si or B limits itself, and that just one layer of a compound film can react in a cycle, and mixes freely. It also assumes that H and a co-reactant's own species don't crowd the precursor's, though in DFT's layers they do. Many windows rest on that, so a note gives rev-vdW-DF2's value with shared crowding where it differs. Each cycle has its own list of steps, whose choice can change a carbon-bearing precursor's growth hundreds of times, and decide whether there is any. A full layer can jam, since a step's products need their whole size in it, which can give a false lack of growth. Growth can be very sensitive to those sizes: making one residue 7% smaller cut one cycle's a hundredfold, and giving fragments that differ only in H their own sizes, in place of one, moved some onsets by over 200 K, in several functionals alike. Growth counts as the film's where it's near its composition, the precursor doesn't go on depositing with its residues, and no one foreign solid stays favoured, with over one atom a nm² of its foreign elements on the face, through all the doses (in unlimited growth, the precursor's) of the last cycle, or of most of the last ones where they swing. One usually is after some dose, so a real film may be impure. Growth doesn't count as self-limited where a longer dose of the precursor, or of a co-reactant with Al or Zn, was found to raise the deposit steeply, to several layers. All four functionals put every checked deposition from a halide, a carbonyl or RuO4 too far uphill, by about half of its enthalpy's mean size, so a lack of growth, or etching, may be false even where they agree. This model missed our pass mark against published processes (70% of each outcome right, and temperatures within 50 K, better than guessing their median and 75% in order). So did an earlier version, whose cases guided its changes. It ran at its own doses, on flat faces, and is fitted to no case, but wasn't built blind to any. Growth counted, self-limited or not, at any temperature that the paper tried, unless one foreign solid stayed favoured. The figures are rev-vdW-DF2's. Its new cases are too few for a pass. Of 6 processes that grew the metal, it grew it in 3, but all of those are just old cases with one more dose. In 6 that grew an oxide or a nitride, it grew no metal, but nothing else either. For 7 precursors, its temperatures of decomposition were a mean 219 K from the published ones (42% of the absolute temperature; +162 K with its sign), or 120 K (23%; +40 K) if their carbon can become graphite, against 85 K for guessing their median. Many of the published ones are only upper bounds, and one is disputed. On the old cases, which are no test of the changes, it grew the metal in 19 of the 24 that did (RPBE in 4, and rev-vdW-DF2 in 2 if every adsorbate crowds every other), and wrongly in 3 of the 11 that didn't. It was off by 78 K (16%; +58 K) in 18 lowest reported temperatures of growth, against 47 K for guessing, and by 267 K (50%; +255 K) in 8 of decomposition, or 126 K (24%; +37 K) with graphite, against 86 K. Temperatures outside 50 to 650 °C count as those ends, and without graphite 9 of the 15 precursors didn't decompose below 650 °C. Most of the processes that grew the metal burn the ligands of Ru, Rh or Ir, and none confirms the model's growth from a chloride, or of a silicide or an aluminide. The model also missed our pass mark on published processes for Co, Cu, Ni, Pt, W and four nitrides, with no silicide or aluminide among them. They were listed beforehand, but the model was then changed after runs on closely related cycles, and a few weren't calculated. In rev-vdW-DF2 it grew the metal in 13 of 15 that did (7 if every adsorbate crowds every other, and 4 in RPBE), though two of those were only a Cu precursor's own decomposition. The count stayed at 13 until more of nitrogen's steps were added, which made it 14, but that came after these results had been seen, so the gain is no test. It grew the metal in just 2 of 12 more that had been set aside as poorer tests. It grew a conducting nitride in 2 of 10 that did, and only from 450 °C. Of 28 that gave an oxide, another nitride or nothing, it wrongly grew the conductor in 11 (4 with that crowding), and nothing in 14. With O₂ or O₃ as the only co-reactant, all 12 processes of Co, Cu, Ni and W really gave oxides, but it gave the metal in 7. It was off by a mean 122 K (23% of the absolute temperature; +89 K with its sign) in 11 lowest reported temperatures of growth, most of all on the nitrides, against 79 K for guessing their median. In 11 temperatures of decomposition, many only bounds and none on Cu or Ni, it was off by 264 K (51%; +264 K), or 135 K (26%; +84 K) with graphite, against 66 K. Those figures count as 650 °C the 2 that didn't grow below that, and the 7 that didn't decompose (1 with graphite)."], "members": [{"member": "Rh(C2H4)2Cp", "note": "No temperature can be given in RPBE. The precursor's carbon has no sink in the model's main runs, so any that stays shuts the face, and limits the growth by assumption. A lack of deposition by the precursor alone, or a window's upper end, is therefore no sign that it's stable. In the other limit, if its carbon can also become graphite with no barrier, which may be too easy, the precursor alone first goes on depositing at 425 °C in rev-vdW-DF2.", "rev-vdW-DF2": 698.0, "r²SCAN+rVV10": 723.0, "optB88-vdW": 723.0}, {"member": "Rh(CH2CHCH2)(CO)2", "note": "With shared crowding, 623 K. The precursor's carbon has no sink in the model's main runs, so any that stays shuts the face, and limits the growth by assumption. A lack of deposition by the precursor alone, or a window's upper end, is therefore no sign that it's stable. In the other limit, if its carbon can also become graphite with no barrier, which may be too easy, the precursor alone first goes on depositing at 375 °C in rev-vdW-DF2.", "rev-vdW-DF2": 648.0, "r²SCAN+rVV10": 723.0, "optB88-vdW": 648.0, "RPBE": 623.0}, {"member": "Rh(CH2CHCH2)3", "note": "No temperature can be given in RPBE. With shared crowding, 573 K. The precursor's carbon has no sink in the model's main runs, so any that stays shuts the face, and limits the growth by assumption. A lack of deposition by the precursor alone, or a window's upper end, is therefore no sign that it's stable. In the other limit, if its carbon can also become graphite with no barrier, which may be too easy, the precursor alone first goes on depositing at 325 °C in rev-vdW-DF2.", "rev-vdW-DF2": 598.0, "r²SCAN+rVV10": 648.0, "optB88-vdW": 573.0}, {"member": "Rh(Me-amd)(CO)2", "note": "Any metal from the precursor by itself grows at this compound face's rates, though it would soon cover the face, so such growth may be false. As the precursor lands, a ligand already lets go of much of its hold on the metal, so its binding includes that, and its first barriers aren't those of the whole molecule. Whether a search finds such a form is partly chance, and can make similar precursors' binding differ by over 2 eV. The precursor's carbon has no sink in the model's main runs, so any that stays shuts the face, and limits the growth by assumption. A lack of deposition by the precursor alone, or a window's upper end, is therefore no sign that it's stable.", "rev-vdW-DF2": 373.0, "r²SCAN+rVV10": 373.0, "optB88-vdW": 348.0, "RPBE": 348.0}, {"member": "Rh(acac)(CO)2", "note": "No temperature can be given in rev-vdW-DF2, r²SCAN+rVV10, optB88-vdW and RPBE. The precursor's carbon has no sink in the model's main runs, so any that stays shuts the face, and limits the growth by assumption. A lack of deposition by the precursor alone, or a window's upper end, is therefore no sign that it's stable. In the other limit, if its carbon can also become graphite with no barrier, which may be too easy, the precursor alone still stops up to 650 °C in rev-vdW-DF2. Other residues, or fragments that don't reach bare C, can still shut the face, so that is no sign of stability either. Near or below the simulated amounts of O*, DFT's layers rebuild the face or react, so their saturation is unsure, and a real face may go on reacting."}, {"member": "Rh(acac)3", "note": "No temperature can be given in rev-vdW-DF2, r²SCAN+rVV10, optB88-vdW and RPBE. The precursor's carbon has no sink in the model's main runs, so any that stays shuts the face, and limits the growth by assumption. A lack of deposition by the precursor alone, or a window's upper end, is therefore no sign that it's stable. In the other limit, if its carbon can also become graphite with no barrier, which may be too easy, the precursor alone still stops up to 650 °C in rev-vdW-DF2. Other residues, or fragments that don't reach bare C, can still shut the face, so that is no sign of stability either."}, {"member": "RhCp(CO)2", "note": "With shared crowding, 773 K. The precursor's carbon has no sink in the model's main runs, so any that stays shuts the face, and limits the growth by assumption. A lack of deposition by the precursor alone, or a window's upper end, is therefore no sign that it's stable. In the other limit, if its carbon can also become graphite with no barrier, which may be too easy, the precursor alone first goes on depositing at 475 °C in rev-vdW-DF2.", "rev-vdW-DF2": 748.0, "r²SCAN+rVV10": 748.0, "optB88-vdW": 773.0, "RPBE": 723.0}, {"member": "[RhCl(CO)2]2", "note": "Any metal from the precursor by itself grows at this compound face's rates, though it would soon cover the face, so such growth may be false. The precursor's carbon has no sink in the model's main runs, so any that stays shuts the face, and limits the growth by assumption. A lack of deposition by the precursor alone, or a window's upper end, is therefore no sign that it's stable. In the other limit, if its carbon can also become graphite with no barrier, which may be too easy, the precursor alone first goes on depositing at 250 °C in rev-vdW-DF2. RhCl3 (which is assumed to be as volatile as RhI3) leaves as fast as its vapour pressure in the model allows at 475 to 575 °C in rev-vdW-DF2; 550 to 650 °C in r²SCAN+rVV10; 525 to 600 °C in optB88-vdW. That rate is an upper bound, and the pressure can be several powers of ten off, so any etching, onset or end of growth there is unsure.", "rev-vdW-DF2": 523.0, "r²SCAN+rVV10": 573.0, "optB88-vdW": 548.0, "RPBE": 498.0}], "agreement": {"all methods but RPBE": {"on_each_member's_sign": {"agree": 6, "disagree": 0}, "on_each_pair's_order": {"agree": 11, "disagree": 0, "too_close_to_tell": 4}}, "all methods": {"on_each_member's_sign": {"agree": 6, "disagree": 0}, "on_each_pair's_order": {"agree": 11, "disagree": 0, "too_close_to_tell": 4}}, "r²SCAN+rVV10 against rev-vdW-DF2": {"on_each_member's_sign": {"agree": 6, "disagree": 0}, "on_each_pair's_order": {"agree": 12, "disagree": 0, "too_close_to_tell": 3}, "mean_difference": 33.3, "mean_absolute_difference_as_percent_of_the_mean_size": 5.6, "mean_absolute_difference_in_changes_between_members_as_percent_of_their_mean_size": 22.4}, "optB88-vdW against rev-vdW-DF2": {"on_each_member's_sign": {"agree": 6, "disagree": 0}, "on_each_pair's_order": {"agree": 14, "disagree": 0, "too_close_to_tell": 1}, "mean_difference": 4.17, "mean_absolute_difference_as_percent_of_the_mean_size": 3.5, "mean_absolute_difference_in_changes_between_members_as_percent_of_their_mean_size": 17.3}, "RPBE against rev-vdW-DF2": {"on_each_member's_sign": {"agree": 4, "disagree": 0}, "on_each_pair's_order": {"agree": 6, "disagree": 0}, "mean_absolute_difference_as_percent_of_the_mean_size": 4.4, "mean_absolute_difference_in_changes_between_members_as_percent_of_their_mean_size": 0.0}}}, {"quantity": "the width of the film's window of self-limited growth up to 400 °C, in K (25 for each temperature in it)", "methods_and_checks": ["Our own mean-field simulations of thermal ALD on one face of the film, every 25 °C from 50 to 650 °C, with rate constants from plane-wave DFT: rev-vdW-DF2's structures and vibrations, and each functional's single points. The model has only the film's own surface and buries free carbon only where a quantity says so, so it can miss the decomposition that ends a real window. It assumes that by-products never return, so that an uphill cycle can run, that a dose of Si or B limits itself, and that just one layer of a compound film can react in a cycle, and mixes freely. It also assumes that H and a co-reactant's own species don't crowd the precursor's, though in DFT's layers they do. Many windows rest on that, so a note gives rev-vdW-DF2's value with shared crowding where it differs. Each cycle has its own list of steps, whose choice can change a carbon-bearing precursor's growth hundreds of times, and decide whether there is any. A full layer can jam, since a step's products need their whole size in it, which can give a false lack of growth. Growth can be very sensitive to those sizes: making one residue 7% smaller cut one cycle's a hundredfold, and giving fragments that differ only in H their own sizes, in place of one, moved some onsets by over 200 K, in several functionals alike. Growth counts as the film's where it's near its composition, the precursor doesn't go on depositing with its residues, and no one foreign solid stays favoured, with over one atom a nm² of its foreign elements on the face, through all the doses (in unlimited growth, the precursor's) of the last cycle, or of most of the last ones where they swing. One usually is after some dose, so a real film may be impure. Growth doesn't count as self-limited where a longer dose of the precursor, or of a co-reactant with Al or Zn, was found to raise the deposit steeply, to several layers. All four functionals put every checked deposition from a halide, a carbonyl or RuO4 too far uphill, by about half of its enthalpy's mean size, so a lack of growth, or etching, may be false even where they agree. This model missed our pass mark against published processes (70% of each outcome right, and temperatures within 50 K, better than guessing their median and 75% in order). So did an earlier version, whose cases guided its changes. It ran at its own doses, on flat faces, and is fitted to no case, but wasn't built blind to any. Growth counted, self-limited or not, at any temperature that the paper tried, unless one foreign solid stayed favoured. The figures are rev-vdW-DF2's. Its new cases are too few for a pass. Of 6 processes that grew the metal, it grew it in 3, but all of those are just old cases with one more dose. In 6 that grew an oxide or a nitride, it grew no metal, but nothing else either. For 7 precursors, its temperatures of decomposition were a mean 219 K from the published ones (42% of the absolute temperature; +162 K with its sign), or 120 K (23%; +40 K) if their carbon can become graphite, against 85 K for guessing their median. Many of the published ones are only upper bounds, and one is disputed. On the old cases, which are no test of the changes, it grew the metal in 19 of the 24 that did (RPBE in 4, and rev-vdW-DF2 in 2 if every adsorbate crowds every other), and wrongly in 3 of the 11 that didn't. It was off by 78 K (16%; +58 K) in 18 lowest reported temperatures of growth, against 47 K for guessing, and by 267 K (50%; +255 K) in 8 of decomposition, or 126 K (24%; +37 K) with graphite, against 86 K. Temperatures outside 50 to 650 °C count as those ends, and without graphite 9 of the 15 precursors didn't decompose below 650 °C. Most of the processes that grew the metal burn the ligands of Ru, Rh or Ir, and none confirms the model's growth from a chloride, or of a silicide or an aluminide. The model also missed our pass mark on published processes for Co, Cu, Ni, Pt, W and four nitrides, with no silicide or aluminide among them. They were listed beforehand, but the model was then changed after runs on closely related cycles, and a few weren't calculated. In rev-vdW-DF2 it grew the metal in 13 of 15 that did (7 if every adsorbate crowds every other, and 4 in RPBE), though two of those were only a Cu precursor's own decomposition. The count stayed at 13 until more of nitrogen's steps were added, which made it 14, but that came after these results had been seen, so the gain is no test. It grew the metal in just 2 of 12 more that had been set aside as poorer tests. It grew a conducting nitride in 2 of 10 that did, and only from 450 °C. Of 28 that gave an oxide, another nitride or nothing, it wrongly grew the conductor in 11 (4 with that crowding), and nothing in 14. With O₂ or O₃ as the only co-reactant, all 12 processes of Co, Cu, Ni and W really gave oxides, but it gave the metal in 7. It was off by a mean 122 K (23% of the absolute temperature; +89 K with its sign) in 11 lowest reported temperatures of growth, most of all on the nitrides, against 79 K for guessing their median. In 11 temperatures of decomposition, many only bounds and none on Cu or Ni, it was off by 264 K (51%; +264 K), or 135 K (26%; +84 K) with graphite, against 66 K. Those figures count as 650 °C the 2 that didn't grow below that, and the 7 that didn't decompose (1 with graphite)."], "members": [{"member": "Rh(C2H4)2Cp", "note": "The precursor's carbon has no sink in the model's main runs, so any that stays shuts the face, and limits the growth by assumption. A lack of deposition by the precursor alone, or a window's upper end, is therefore no sign that it's stable. In the other limit, if its carbon can also become graphite with no barrier, which may be too easy, the precursor alone first goes on depositing at 425 °C in rev-vdW-DF2.", "rev-vdW-DF2": 0.0, "optB88-vdW": 0.0, "RPBE": 0.0}, {"member": "Rh(CH2CHCH2)(CO)2", "note": "With shared crowding, 25 K. The precursor's carbon has no sink in the model's main runs, so any that stays shuts the face, and limits the growth by assumption. A lack of deposition by the precursor alone, or a window's upper end, is therefore no sign that it's stable. In the other limit, if its carbon can also become graphite with no barrier, which may be too easy, the precursor alone first goes on depositing at 375 °C in rev-vdW-DF2. At 400 °C in rev-vdW-DF2 the cycles don't settle, but swing, and their mean is given. Such swings need the model's uniform layer, and may not be real. In rev-vdW-DF2 at 400 °C a dose converts or removes nearly all of the main solid in the one layer within reach, so with a deeper reach it might go on.", "rev-vdW-DF2": 0.0, "RPBE": 0.0}, {"member": "Rh(CH2CHCH2)3", "note": "The precursor's carbon has no sink in the model's main runs, so any that stays shuts the face, and limits the growth by assumption. A lack of deposition by the precursor alone, or a window's upper end, is therefore no sign that it's stable. In the other limit, if its carbon can also become graphite with no barrier, which may be too easy, the precursor alone first goes on depositing at 325 °C in rev-vdW-DF2.", "rev-vdW-DF2": 0.0, "optB88-vdW": 0.0, "RPBE": 0.0}, {"member": "Rh(Me-amd)(CO)2", "note": "Any metal from the precursor by itself grows at this compound face's rates, though it would soon cover the face, so such growth may be false. As the precursor lands, a ligand already lets go of much of its hold on the metal, so its binding includes that, and its first barriers aren't those of the whole molecule. Whether a search finds such a form is partly chance, and can make similar precursors' binding differ by over 2 eV. The precursor's carbon has no sink in the model's main runs, so any that stays shuts the face, and limits the growth by assumption. A lack of deposition by the precursor alone, or a window's upper end, is therefore no sign that it's stable.", "rev-vdW-DF2": 0.0, "r²SCAN+rVV10": 0.0, "optB88-vdW": 0.0, "RPBE": 0.0}, {"member": "Rh(acac)(CO)2", "note": "The precursor's carbon has no sink in the model's main runs, so any that stays shuts the face, and limits the growth by assumption. A lack of deposition by the precursor alone, or a window's upper end, is therefore no sign that it's stable. In the other limit, if its carbon can also become graphite with no barrier, which may be too easy, the precursor alone still stops up to 650 °C in rev-vdW-DF2. Other residues, or fragments that don't reach bare C, can still shut the face, so that is no sign of stability either. At 175 to 200 and 275 to 300 °C in rev-vdW-DF2; 150 to 175 and 225 to 400 °C in optB88-vdW the cycles don't settle, but swing, and their mean is given. Such swings need the model's uniform layer, and may not be real. Near or below the simulated amounts of O*, DFT's layers rebuild the face or react, so their saturation is unsure, and a real face may go on reacting.", "rev-vdW-DF2": 0.0, "r²SCAN+rVV10": 0.0, "optB88-vdW": 0.0, "RPBE": 0.0}, {"member": "Rh(acac)3", "note": "The precursor's carbon has no sink in the model's main runs, so any that stays shuts the face, and limits the growth by assumption. A lack of deposition by the precursor alone, or a window's upper end, is therefore no sign that it's stable. In the other limit, if its carbon can also become graphite with no barrier, which may be too easy, the precursor alone still stops up to 650 °C in rev-vdW-DF2. Other residues, or fragments that don't reach bare C, can still shut the face, so that is no sign of stability either.", "rev-vdW-DF2": 0.0, "r²SCAN+rVV10": 0.0, "optB88-vdW": 0.0, "RPBE": 0.0}, {"member": "RhCl3", "note": "With shared crowding, 50 K. At 200 °C, in most or all of the last cycles, rev-vdW-DF2 favours solid C after Al(CH3)3, by 1.50 eV an atom; and C after H2, by 0.15 eV an atom. The model keeps such atoms on top, for another dose to remove, so a real film may be less pure, or that solid. Any metal from the precursor by itself grows at this compound face's rates, though it would soon cover the face, so such growth may be false. In rev-vdW-DF2, if it is as volatile as RhI3, RhCl3's dose is over 10,000 times its vapour pressure at 50 to 575 °C, so it would probably just condense there. The model doesn't let it, so any growth there may be false. Near or below the simulated amounts of Cl*, DFT's layers rebuild the face or react, so their saturation is unsure, and a real face may go on reacting.", "optB88-vdW": 0.0, "RPBE": 0.0}, {"member": "RhCp(CO)2", "note": "The precursor's carbon has no sink in the model's main runs, so any that stays shuts the face, and limits the growth by assumption. A lack of deposition by the precursor alone, or a window's upper end, is therefore no sign that it's stable. In the other limit, if its carbon can also become graphite with no barrier, which may be too easy, the precursor alone first goes on depositing at 475 °C in rev-vdW-DF2. At 350 to 400 °C in optB88-vdW the cycles don't settle, but swing, and their mean is given. Such swings need the model's uniform layer, and may not be real. In rev-vdW-DF2 at 325 to 400 °C a dose converts or removes nearly all of the main solid in the one layer within reach, so with a deeper reach it might go on.", "rev-vdW-DF2": 0.0, "RPBE": 0.0}, {"member": "RhF6", "note": "With shared crowding, 0 K. At 225 °C rev-vdW-DF2 favours solid AlF3 after RhF6, by 2.08 eV an atom; and C after Al(CH3)3, by 1.51 eV an atom; and C after H2, by 0.20 eV an atom. The model keeps such atoms on top, for another dose to remove, so a real film may be less pure, or that solid. That rate is an upper bound, and the pressure can be several powers of ten off, so any etching, onset or end of growth there is unsure. Such swings need the model's uniform layer, and may not be real. In rev-vdW-DF2 at 300 to 400 °C a dose converts or removes nearly all of the main solid in the one layer within reach, so with a deeper reach it might go on. Near or below the simulated amounts of F*, DFT's layers rebuild the face or react, so their saturation is unsure, and a real face may go on reacting.", "r²SCAN+rVV10": 0.0, "optB88-vdW": 50.0}, {"member": "RhH(PF3)4", "note": "Any metal from the precursor by itself grows at this compound face's rates, though it would soon cover the face, so such growth may be false. AlF or AlF3 leaves as fast as its vapour pressure in the model allows at 375 °C in rev-vdW-DF2; 425 to 450 °C in r²SCAN+rVV10; 275 and 425 °C in optB88-vdW. That rate is an upper bound, and the pressure can be several powers of ten off, so any etching, onset or end of growth there is unsure.", "rev-vdW-DF2": 0.0, "r²SCAN+rVV10": 0.0, "optB88-vdW": 0.0, "RPBE": 0.0}, {"member": "[RhCl(CO)2]2", "note": "With shared crowding, 50 K. At 250 °C, in most or all of the last cycles, rev-vdW-DF2 favours solid C after [RhCl(CO)2]2, by 1.90 eV an atom; and C after Al(CH3)3, by 1.50 eV an atom. The model keeps such atoms on top, for another dose to remove, so a real film may be less pure, or that solid. Any metal from the precursor by itself grows at this compound face's rates, though it would soon cover the face, so such growth may be false. The precursor's carbon has no sink in the model's main runs, so any that stays shuts the face, and limits the growth by assumption. A lack of deposition by the precursor alone, or a window's upper end, is therefore no sign that it's stable. In the other limit, if its carbon can also become graphite with no barrier, which may be too easy, the precursor alone first goes on depositing at 250 °C in rev-vdW-DF2. RhCl3 (which is assumed to be as volatile as RhI3) leaves as fast as its vapour pressure in the model allows at 475 to 575 °C in rev-vdW-DF2; 550 to 650 °C in r²SCAN+rVV10; 525 to 600 °C in optB88-vdW. That rate is an upper bound, and the pressure can be several powers of ten off, so any etching, onset or end of growth there is unsure. At 200 to 300 °C in rev-vdW-DF2; 225 to 250 °C in r²SCAN+rVV10 the cycles don't settle, but swing, and their mean is given. Such swings need the model's uniform layer, and may not be real. In rev-vdW-DF2 at 300 to 400 °C a dose converts or removes nearly all of the main solid in the one layer within reach, so with a deeper reach it might go on.", "RPBE": 0.0}, {"member": "[RhCl(PF3)2]2", "note": "At 275 °C, in most or all of the last cycles, rev-vdW-DF2 favours solid Rh2P after [RhCl(PF3)2]2, by 0.67 eV an atom; and C after Al(CH3)3, by 1.50 eV an atom. The model keeps such atoms on top, for another dose to remove, so a real film may be less pure, or that solid. Any metal from the precursor by itself grows at this compound face's rates, though it would soon cover the face, so such growth may be false. AlF3 leaves as fast as its vapour pressure in the model allows at 500 to 575 °C in r²SCAN+rVV10; 425 to 450 °C in optB88-vdW. That rate is an upper bound, and the pressure can be several powers of ten off, so any etching, onset or end of growth there is unsure. At 50, 200 and 275 to 300 °C in rev-vdW-DF2; 225 to 325 °C in r²SCAN+rVV10; 325 °C in RPBE the cycles don't settle, but swing, and their mean is given. Such swings need the model's uniform layer, and may not be real. In rev-vdW-DF2 at 325 to 400 °C a dose converts or removes nearly all of the main solid in the one layer within reach, so with a deeper reach it might go on.", "optB88-vdW": 0.0}]}]}